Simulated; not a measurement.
{"formula": "Y2Mo3O12", "space_group": "C2/c", "property": "elastic stiffness", "method": {"name": "r²SCAN, from the stresses under strains of about 1% with the atoms relaxed, at 0 K", "program": "dft", "known_error": "In our tests of r²SCAN on semiconductors and insulators without moments, the bulk modulus was typically 6% from the measured one (167 crystals), and the shear modulus 4%, mostly too high (57)."}, "notes": ["The constants are the independent ones, in Voigt's notation, with x along a and y in the plane of a and b.", "The first three moduli are a polycrystal's, as Hill's means of Reuss's and Voigt's bounds, and they give the sound speeds and the Debye temperature. The hydrostatic bulk modulus is a single crystal's, in the limit of zero pressure. The minimum conductivity is Cahill's estimate of what vibrations alone would carry in the same solid fully disordered, at high temperature, and isn't the crystal's.", "An elastically stable crystal can still have unstable vibrations.", "The remaining notes are on the crystal's structure and ground state.", "In a wide-gap oxide of Ti, V, Nb, Ta, Mo or W, the gap in r²SCAN is typically 0 to 15% below the measured edge of absorption, by our tests."], "structure": {"cell": {"a": 7.497, "b": 11.298, "c": 11.361, "beta": 109.1}, "sites": [["Y", "8f", 0.1667, 0.1229, 0.0907], ["Mo", "4e", 0, 0.8707, 0.25], ["Mo", "8f", 0.1487, 0.3886, 0.5598], ["O", "8f", 0.0523, 0.4622, 0.9144], ["O", "8f", 0.0526, 0.2823, 0.4462], ["O", "8f", 0.1282, 0.2079, 0.8907], ["O", "8f", 0.1368, 0.0454, 0.4569], ["O", "8f", 0.17, 0.04, 0.7199], ["O", "8f", 0.2363, 0.3139, 0.704]], "relaxed_in": "r²SCAN", "starting_structure": "a guess, made by putting other elements into another crystal's structure, and relaxing or resizing it with learned potentials"}, "values": {"bulk_modulus_GPa": 78.9, "shear_modulus_GPa": 34.5, "young_modulus_GPa": 90.3, "poisson_ratio": 0.31, "elastically_stable": true, "elastic_constants_GPa": {"C11": 130, "C12": 30.3, "C13": 74.6, "C22": 128, "C23": 60.7, "C33": 132, "C44": 30.0, "C55": 33.1, "C66": 42.7, "C15": 0.7, "C25": 2.3, "C35": -9.8, "C46": -0.5}, "density_g_per_cm3": 4.8, "hydrostatic_bulk_modulus_GPa": 77.7, "bulk_modulus_bounds_GPa": [77.7, 80.1], "shear_modulus_bounds_GPa": [32.8, 36.1], "universal_anisotropy_index": 0.53, "bulk_over_shear_modulus": 2.29, "young_moduli_along_x_y_z_GPa": [86.3, 98.1, 69.8], "linear_compressibilities_along_x_y_z_per_TPa": [5.2, 5.61, 2.07], "longitudinal_sound_speed_km_per_s": 5.1, "transverse_sound_speed_km_per_s": 2.68, "mean_sound_speed_km_per_s": 3.0, "debye_temperature_K": 376, "minimum_lattice_thermal_conductivity_W_per_m_K": 1.0}, "measured": ["Measured on Y2(MoO4)3 (tetragonal, P-421m): density 4.79 g/cm³."], "ground_state": {"method": "r²SCAN", "program": "dft", "energy_above_hull_meV_per_atom": 0, "magnetic_order": "none"}, "run_times": {"this_property": ["r²SCAN relaxation in a fixed cell for the elastic constants, 9 runs (34 atoms, 45 k-points): from 7 s (1 step) to 78 s (7 steps) on 16 vCPUs, summing to 5.9 min."]}}